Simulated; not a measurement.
{"material": "R-3m Sb(01-15) on Cc Ga₂Se₃(010)", "family": "metals on semiconductors and insulators", "design": {"substrate": "Ga2Se3", "film": "Sb", "fit": 1}, "method": "One abrupt interface between two stoichiometric slabs in vacuum, at 0 K, with the film strained to the substrate. Indices are on the axes of each space group's standard setting. Each crystal was relaxed beforehand in r²SCAN+rVV10 in VASP. The learned potential PET-MAD ranked its faces and endings, and with D3 chose the arrangement, and but for magnetic metals and some other magnets set the film's thinning and inner displacements and each slab's far face, which DFT holds as they are. r²SCAN+rVV10 in our DFT code (PAW, 480 eV, dipole correction) relaxed up to 6 Å on each side of the interface, and the same atoms of each slab alone, for up to three pairs of endings. The values are those of the pair with the highest work of separation less the cost of its two cuts, which is the potential's less what the bare slabs gain in DFT. Band edges are those of the unstrained bulk crystals in HSE06, plus any spin–orbit shift from r²SCAN in VASP, lined up by the atoms' potentials in each slab's middle, and followed to the interface along any field there.", "check_against_measurements": {"summary": "The barriers were compared with published measurements on 249 pairs, whatever face was measured and with a pair's two barriers related by its measured gap, and were 0.45 eV off for electrons and 0.53 for holes (root mean square), with the largest misses on wide gaps. Their differences between two substrates under one metal beat predicting none, though for electrons only narrowly without the gaps of over 5 eV, but those between two metals on one substrate didn't: they were 0.44 eV off against 0.38, though 70% of those measured at 0.2 eV or more had the right sign. The works were compared with those of 62 pairs, mostly from liquid drops on ceramics or glass and then raised by 28% (the median by which the solid metals' calculated surface energies exceed their liquids' measured surface tensions), and were 0.76 J/m² too high on average, most of all on nitrides, SiC and diamond, and their differences were worse than predicting none (1.04 against 0.54 J/m²). The dipole is unchecked. Where two metals' barriers were calculated to differ by 0.65 eV or more, the measured difference was typically a third of that, so a ranking of metals is the calculation's, and may not hold in real contacts. The 25 electron barriers that were calculated at 0.6 eV or less, with 1.5 eV or more for holes, were 0.5 eV too low on average. About a fifth of the library was added after this comparison: most of its magnets, ordered alloys and semimetals, every crystal of over 24 atoms, and those with Pr, Nd or a noble gas. Eleven electron barriers with those metals, seven of them Cr's, were then 0.77 eV off, or 0.43 without Cr on BN, which was 2.2 eV too low. Three more were stopped unfinished.", "properties": {"electron barrier": {"bar": "missed, with an error in a change of substrate of 0.63 eV, against a bar of 0.40 and 1.31 for predicting no change", "least_change_taken_as_resolved": "0.65 eV"}, "hole barrier": {"bar": "missed, with an error in a change of substrate of 0.80 eV, against a bar of 0.40 and 1.71 for predicting no change", "least_change_taken_as_resolved": "0.8 eV"}}, "failed": {"a barrier's change between two metals on one substrate": "an error of 0.44 eV, against a bar of 0.40 and 0.38 for predicting no change", "work of separation": "an error in a change of 1.04 J/m², against a bar of 0.45 and 0.54 for predicting no change"}}, "known_limit": "Against measurements of liquid metals on crystals with a gap, this method's works of separation did worse than predicting no change. They are those of ideal, clean faces, and can be many times the measured ones, above all on diamond, SiC and nitrides. Our DFT code often warns that a k-mesh, which is shifted off Γ, lacks the crystal's symmetry. For 107 bulk crystals with that warning, the HSE06 gaps were within 0.1 eV of VASP's. Its effect on the slabs is untested.", "warnings": ["Nothing tests how far the two crystals would react in time, or whether this interface could be grown. Other faces, endings or oxygen contents can give very different values."], "caution": "Some of these results are doubtful; see the notes after them.", "substrate": {"formula": "Ga2Se3", "space_group": "Cc", "lattice_lengths_A": [6.68, 11.665, 6.658], "face": "(010)", "cells_in_the_ending": 1, "outer_planes_before_relaxing": "GaSe₂, Ga₂Se₂ at 2.0 Å", "on_the_relaxed_bare_face": "each element's outermost atom lies at a depth of 0.0 Å for Se and 0.6 Å for Ga", "hse06_gap_eV": 2.06, "r2scan_rvv10_gap_without_spin_orbit_coupling_eV": 1.6, "spin_orbit_coupling_included": true, "bare_ionisation_energy_eV": 5.8, "bare_electron_affinity_eV": 3.75}, "film": {"formula": "Sb", "space_group": "R-3m", "lattice_lengths_A": [4.33, 4.33, 11.337], "face": "(01-15)", "cells_in_the_ending": 1, "outer_planes_before_relaxing": "Sb, Sb at 0.7 Å, Sb at 1.9 Å, Sb at 2.6 Å", "note": "The lattice lengths are the unstrained crystal's, and the bare levels the strained film's.", "bare_work_function_eV": 4.16}, "fit": "4 cells of Sb(01-15) on 3 of Ga₂Se₃(010), with [12-3-1] along [101], in 126.4 Å² and 168 atoms; the film is strained by +3.9% and −3.8% in the plane and −0.6% along its normal", "values": {"electron_barrier_eV": 1.18, "hole_barrier_eV": 0.88, "work_of_separation_J_per_m2": 0.32, "shortest_distance_across_A": 2.76, "interface_dipole_eV": -0.77}, "standard_errors": {}, "definitions": {"electron_barrier_eV": "The substrate's conduction edge less the Fermi level.", "hole_barrier_eV": "The Fermi level less the substrate's valence edge.", "work_of_separation_J_per_m2": "The energy to part the interface into two relaxed slabs, with the film still strained.", "shortest_distance_across_A": "The shortest distance between an atom of the substrate and one of the film.", "interface_dipole_eV": "How far joining raises the film's levels against the substrate's, from where a common vacuum level puts them."}, "search": ["the learned potential PET-MAD, with D3's dispersion, relaxed 32 placings, and has a work of separation of 0.32 J/m² for this one", "Ga₂Se₃ ends, before relaxing and in one cell of its face, in GaSe₂, Ga₂Se₂ at 2.0 Å", "Sb ends, before relaxing and in one cell of its face, in Sb, Sb at 0.7 Å, Sb at 1.9 Å, Sb at 2.6 Å"], "other_endings": [], "bonding": "shortest distance across 2.76 Å (Sb–Ga, the film's atom first); contacts within 1.17 times their covalent radii and 0.7 Å of both atoms' shortest: Sb–Ga 1.6 per nm² at 2.76–2.77 Å, Sb–Se 0.8 per nm² at 2.98 Å", "structure": {"cell_A": [[4.516, 6.327, 0.0], [-15.457, 6.327, 0.0], [0.0, 0.0, 48.0]], "symbols": "Se Se Ga Se Ga Ga Se Ga Se Se Se Se Ga Se Ga Ga Se Ga Se Se Se Se Ga Se Ga Ga Se Ga Se Se Se Se Ga Se Ga Ga Se Ga Se Se Se Se Ga Se Ga Ga Se Ga Se Se Se Se Ga Se Ga Ga Se Ga Se Se Se Se Ga Se Ga Ga Se Ga Se Se Se Se Ga Se Ga Ga Se Ga Se Se Se Se Ga Se Ga Ga Se Ga Se Se Se Se Ga Se Ga Ga Se Ga Se Se Se Se Ga Se Ga Ga Se Ga Se Se Se Se Ga Se Ga Ga Se Ga Se Se Sb Sb Sb Sb Sb Sb Sb Sb Sb Sb Sb Sb Sb Sb Sb Sb Sb Sb Sb Sb Sb Sb Sb Sb Sb Sb Sb Sb Sb Sb Sb Sb Sb Sb Sb Sb Sb Sb Sb Sb Sb Sb Sb Sb Sb Sb Sb Sb", "substrate_atoms": 120, "positions_from_the_learned_potential_A": [[-11.12, 5.34, 6.9], [-8.68, 8.62, 7.05], [-2.51, 6.4, 7.5], [-5.51, 8.56, 8.88], [-3.2, 9.31, 8.98], [-12.03, 6.08, 8.96], [-9.88, 11.74, 9.17], [-6.53, 9.49, 10.91], [-10.97, 5.49, 10.98], [-8.76, 8.44, 11.0], [-5.43, 8.44, 12.84], [-9.75, 11.82, 12.86], [-3.22, 9.49, 12.9], [-11.11, 5.43, 14.72], [-8.76, 6.13, 14.8], [-6.5, 9.3, 14.87], [-8.85, 8.59, 14.94], [-5.48, 6.33, 16.76], [-5.35, 8.66, 16.81], [-9.83, 11.6, 16.83], [-11.02, 5.27, 18.67], [-8.68, 8.66, 18.69], [-2.15, 6.33, 18.74], [-5.52, 8.59, 20.55], [-3.18, 9.3, 20.63], [-12.09, 6.13, 20.7], [-9.92, 11.75, 20.78], [-6.55, 9.49, 22.59], [-10.94, 5.5, 22.64], [-8.76, 8.44, 22.66], [-5.44, 8.48, 24.56], [-9.77, 11.82, 24.6], [-7.72, 3.18, 24.57], [-11.16, 5.43, 26.65], [-8.83, 6.09, 26.39], [-6.54, 9.34, 26.59], [-8.86, 8.55, 26.65], [-5.79, 6.29, 27.86], [-5.5, 8.47, 28.57], [-9.92, 11.85, 28.81], [2.2, 5.34, 6.9], [0.12, 2.29, 7.05], [-9.17, 6.4, 7.5], [-12.17, 8.56, 8.88], [-9.86, 9.31, 8.98], [1.28, 6.08, 8.96], [-1.08, 5.41, 9.17], [-13.19, 9.49, 10.91], [2.35, 5.49, 10.98], [0.04, 2.11, 11.0], [-12.09, 8.44, 12.84], [-0.95, 5.5, 12.86], [-9.88, 9.49, 12.9], [2.21, 5.43, 14.72], [-10.9, 12.46, 14.8], [-13.16, 9.3, 14.87], [-0.05, 2.26, 14.94], [-12.14, 6.33, 16.76], [-12.01, 8.66, 16.81], [-1.03, 5.27, 16.83], [2.29, 5.27, 18.67], [0.12, 2.33, 18.69], [-8.81, 6.33, 18.74], [-12.18, 8.59, 20.55], [-9.83, 9.3, 20.63], [1.22, 6.13, 20.7], [-1.12, 5.43, 20.78], [2.25, 3.17, 22.59], [2.38, 5.5, 22.64], [0.04, 2.11, 22.66], [-12.1, 8.44, 24.49], [-0.92, 5.46, 24.47], [-9.87, 9.49, 24.6], [2.3, 5.51, 26.44], [-10.75, 12.43, 26.65], [-13.24, 9.4, 26.42], [-0.05, 2.28, 26.63], [-12.23, 6.39, 28.76], [-12.01, 8.72, 28.29], [-1.1, 5.39, 28.57], [-4.46, 5.34, 6.9], [-2.03, 8.62, 7.05], [4.15, 6.4, 7.5], [-3.37, 2.24, 8.88], [-1.06, 2.98, 8.98], [-5.38, 6.08, 8.96], [-7.74, 5.41, 9.17], [-4.39, 3.16, 10.91], [-4.31, 5.49, 10.98], [-2.1, 8.44, 11.0], [-3.29, 2.11, 12.84], [-7.61, 5.5, 12.86], [-1.08, 3.17, 12.9], [-4.45, 5.43, 14.72], [-2.1, 6.13, 14.8], [-4.36, 2.97, 14.87], [-2.19, 8.59, 14.94], [1.18, 6.33, 16.76], [-3.21, 2.33, 16.81], [-7.69, 5.27, 16.83], [-4.36, 5.27, 18.67], [-2.02, 8.66, 18.69], [4.51, 6.33, 18.74], [-3.38, 2.26, 20.55], [-1.03, 2.97, 20.63], [-5.43, 6.13, 20.7], [-7.78, 5.43, 20.78], [-4.41, 3.17, 22.59], [-4.28, 5.5, 22.64], [-2.11, 8.44, 22.66], [-3.29, 2.08, 24.49], [-7.69, 5.51, 24.42], [-1.06, 3.14, 24.58], [-4.34, 5.39, 26.22], [-1.96, 6.08, 26.47], [-4.35, 2.96, 26.49], [-2.16, 8.55, 26.59], [1.06, 6.36, 28.34], [-3.16, 2.38, 28.43], [-7.7, 5.03, 28.25], [1.16, 5.42, 41.1], [-11.54, 11.36, 40.4], [0.09, 1.9, 39.29], [0.11, 4.67, 38.54], [-12.01, 10.95, 37.52], [-1.03, 1.07, 36.75], [-0.68, 4.15, 35.18], [2.1, 3.74, 34.47], [2.82, 6.91, 33.46], [-1.76, 3.33, 32.63], [1.68, 3.18, 31.65], [1.58, 5.95, 31.02], [-11.57, 8.58, 41.1], [-8.81, 8.19, 40.4], [-8.12, 11.4, 39.29], [-12.62, 7.83, 38.54], [-9.28, 7.78, 37.52], [-9.24, 10.56, 36.75], [-13.34, 7.3, 35.3], [-10.55, 6.94, 34.74], [-10.0, 9.97, 33.66], [-14.4, 6.37, 32.77], [-11.16, 6.45, 31.34], [-10.97, 9.31, 31.04], [-8.83, 5.42, 41.1], [-6.07, 5.03, 40.4], [-5.39, 8.23, 39.29], [-9.88, 4.67, 38.54], [-6.54, 4.62, 37.52], [-6.5, 7.4, 36.75], [-6.1, 10.48, 35.34], [-7.85, 3.77, 34.54], [-7.31, 6.92, 33.66], [-7.27, 9.66, 32.82], [-3.87, 9.73, 31.74], [-8.3, 6.19, 31.02], [-1.58, 8.58, 41.1], [-3.34, 1.87, 40.4], [-2.65, 5.07, 39.29], [-2.63, 7.83, 38.54], [0.71, 7.78, 37.52], [-3.77, 4.24, 36.75], [-3.38, 7.31, 35.24], [-0.6, 6.95, 34.51], [-4.53, 3.72, 33.39], [-4.59, 6.51, 32.74], [-1.18, 6.53, 31.68], [-5.66, 2.98, 30.85]], "relaxed_positions_A": [[-11.12, 5.34, 6.9], [-8.68, 8.62, 7.05], [-2.51, 6.4, 7.5], [-5.51, 8.56, 8.88], [-3.2, 9.31, 8.98], [-12.03, 6.08, 8.96], [-9.88, 11.74, 9.17], [-6.53, 9.49, 10.91], [-10.97, 5.49, 10.98], [-8.76, 8.44, 11.0], [-5.43, 8.44, 12.84], [-9.75, 11.82, 12.86], [-3.22, 9.49, 12.9], [-11.11, 5.43, 14.72], [-8.76, 6.13, 14.8], [-6.5, 9.3, 14.87], [-8.85, 8.59, 14.94], [-5.48, 6.33, 16.76], [-5.35, 8.66, 16.81], [-9.83, 11.6, 16.83], [-11.02, 5.27, 18.67], [-8.68, 8.66, 18.69], [-2.15, 6.33, 18.74], [-5.52, 8.59, 20.55], [-3.18, 9.3, 20.63], [-12.09, 6.13, 20.7], [-9.92, 11.75, 20.78], [-6.55, 9.49, 22.59], [-10.94, 5.5, 22.64], [-8.76, 8.44, 22.66], [-5.44, 8.47, 24.55], [-9.76, 11.83, 24.6], [-7.72, 3.18, 24.57], [-11.17, 5.43, 26.63], [-8.83, 6.1, 26.4], [-6.54, 9.34, 26.57], [-8.85, 8.56, 26.63], [-5.79, 6.3, 27.86], [-5.49, 8.48, 28.56], [-9.92, 11.86, 28.81], [2.2, 5.34, 6.9], [0.12, 2.29, 7.05], [-9.17, 6.4, 7.5], [-12.17, 8.56, 8.88], [-9.86, 9.31, 8.98], [1.28, 6.08, 8.96], [-1.08, 5.41, 9.17], [-13.19, 9.49, 10.91], [2.35, 5.49, 10.98], [0.04, 2.11, 11.0], [-12.09, 8.44, 12.84], [-0.95, 5.5, 12.86], [-9.88, 9.49, 12.9], [2.21, 5.43, 14.72], [-10.9, 12.46, 14.8], [-13.16, 9.3, 14.87], [-0.05, 2.26, 14.94], [-12.14, 6.33, 16.76], [-12.01, 8.66, 16.81], [-1.03, 5.27, 16.83], [2.29, 5.27, 18.67], [0.12, 2.33, 18.69], [-8.81, 6.33, 18.74], [-12.18, 8.59, 20.55], [-9.83, 9.3, 20.63], [1.22, 6.13, 20.7], [-1.12, 5.43, 20.78], [2.25, 3.17, 22.59], [2.38, 5.5, 22.64], [0.04, 2.11, 22.66], [-12.1, 8.44, 24.5], [-0.91, 5.47, 24.46], [-9.88, 9.5, 24.59], [2.3, 5.51, 26.45], [-10.75, 12.43, 26.65], [-13.24, 9.4, 26.43], [-0.05, 2.27, 26.63], [-12.21, 6.37, 28.76], [-11.96, 8.7, 28.27], [-1.1, 5.37, 28.56], [-4.46, 5.34, 6.9], [-2.03, 8.62, 7.05], [4.15, 6.4, 7.5], [-3.37, 2.24, 8.88], [-1.06, 2.98, 8.98], [-5.38, 6.08, 8.96], [-7.74, 5.41, 9.17], [-4.39, 3.16, 10.91], [-4.31, 5.49, 10.98], [-2.1, 8.44, 11.0], [-3.29, 2.11, 12.84], [-7.61, 5.5, 12.86], [-1.08, 3.17, 12.9], [-4.45, 5.43, 14.72], [-2.1, 6.13, 14.8], [-4.36, 2.97, 14.87], [-2.19, 8.59, 14.94], [1.18, 6.33, 16.76], [-3.21, 2.33, 16.81], [-7.69, 5.27, 16.83], [-4.36, 5.27, 18.67], [-2.02, 8.66, 18.69], [4.51, 6.33, 18.74], [-3.38, 2.26, 20.55], [-1.03, 2.97, 20.63], [-5.43, 6.13, 20.7], [-7.78, 5.43, 20.78], [-4.41, 3.17, 22.59], [-4.28, 5.5, 22.64], [-2.11, 8.44, 22.66], [-3.29, 2.08, 24.49], [-7.67, 5.52, 24.44], [-1.06, 3.14, 24.58], [-4.33, 5.39, 26.23], [-1.95, 6.09, 26.46], [-4.36, 2.96, 26.49], [-2.16, 8.54, 26.59], [1.06, 6.35, 28.37], [-3.16, 2.38, 28.43], [-7.7, 5.02, 28.25], [1.17, 5.46, 41.11], [-11.53, 11.41, 40.41], [0.1, 1.95, 39.3], [0.12, 4.72, 38.54], [-12.0, 11.0, 37.53], [-1.02, 1.12, 36.76], [-0.69, 4.16, 35.16], [2.08, 3.75, 34.45], [2.8, 6.92, 33.53], [-1.8, 3.31, 32.63], [1.65, 3.18, 31.62], [1.6, 5.96, 31.04], [-11.55, 8.63, 41.11], [-8.79, 8.24, 40.41], [-8.11, 11.44, 39.3], [-12.6, 7.88, 38.54], [-9.26, 7.83, 37.53], [-9.22, 10.61, 36.76], [-13.33, 7.32, 35.3], [-10.52, 6.98, 34.78], [-10.0, 9.99, 33.69], [-14.43, 6.38, 32.79], [-11.15, 6.42, 31.31], [-11.01, 9.28, 31.03], [-8.82, 5.46, 41.11], [-6.06, 5.08, 40.41], [-5.37, 8.28, 39.3], [-9.87, 4.72, 38.54], [-6.53, 4.67, 37.53], [-6.49, 7.45, 36.76], [-6.08, 10.52, 35.32], [-7.85, 3.77, 34.52], [-7.33, 6.93, 33.7], [-7.3, 9.64, 32.84], [-3.87, 9.73, 31.7], [-8.28, 6.2, 31.01], [-1.56, 8.63, 41.11], [-3.32, 1.91, 40.41], [-2.64, 5.12, 39.3], [-2.61, 7.88, 38.54], [0.72, 7.83, 37.53], [-3.75, 4.29, 36.76], [-3.39, 7.31, 35.21], [-0.59, 6.96, 34.53], [-4.55, 3.72, 33.42], [-4.64, 6.48, 32.73], [-1.15, 6.54, 31.67], [-5.66, 2.97, 30.86]], "largest_force_eV_per_A": 0.043}, "notes_on_the_results": {"warnings": ["Sb has few states at its Fermi level, which its faces, strain or doping can therefore move, and it's calculated without spin–orbit coupling."]}, "run_times": ["structure search with the learned potential PET-MAD and D3 (168 atoms): 283 s on 16 vCPUs (AMD EPYC).", "r²SCAN+rVV10 potentials and edges of a bulk crystal in our DFT code (10 atoms): 39 s on 16 vCPUs (AMD EPYC).", "HSE06 band edges of a bulk crystal in our DFT code (10 atoms): 19 s on 16 vCPUs (AMD EPYC).", "r²SCAN+rVV10 relaxation of a slab in our DFT code, 3 runs (48 to 168 atoms): 117 to 498 s each on 16 vCPUs (Intel Xeon).", "r²SCAN+rVV10 single point of a slab in our DFT code, 2 runs (120 to 168 atoms): 286 to 505 s each on 60 vCPUs (AMD EPYC, Intel Xeon).", "r²SCAN+rVV10 single point of a slab in our DFT code (48 atoms): 218 s on 16 vCPUs (Intel Xeon)."]}